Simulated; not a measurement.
{"formula": "Y3AgO6", "space_group": "P-1", "property": "Bader charges", "method": {"name": "r²SCAN, with Bader's analysis of the density", "program": "our DFT code", "known_error": "In our tests on over 100 crystals, our DFT code's and VASP's mean charges of an element differed by 0.01 e in the median, and by about 0.3 e at most, in perchlorates, where our DFT code's match a calculation with all the electrons."}, "notes": ["Sites are numbered by element in the order of the structure's list, and are given only where an element's atoms differ by 0.05 e or more.", "A Bader charge is not an oxidation state: in a salt it's usually smaller, and in an alloy it also counts how the atoms share the space.", "Our own script averages the atoms' charges, and gives any maximum of the density on a bond between two like atoms of a non-metal or metalloid to those atoms.", "The remaining notes are on the crystal's structure and ground state.", "In our tests on oxides and fluorides of Cu or Ag that is beyond divalent, the gap in r²SCAN was typically 45 to 65% narrower than HSE06's, which may itself be too wide."], "values": {"mean_charges_e": {"Ag": 1.14, "Y": 2.23, "O": -1.31}, "charges_of_unlike_sites_e": {"O1": -1.23, "O2": -1.24, "O3": -1.45}, "mean_basin_volumes_Å3": {"Ag": 15.3, "Y": 12.3, "O": 13.8}}, "structure": {"cell": {"a": 3.565, "b": 5.534, "c": 7.016, "alpha": 90.11, "beta": 102.85, "gamma": 91.29}, "sites": [["Ag", "1a", 0, 0, 0], ["Y", "1b", 0, 0, 0.5], ["Y", "2i", 0.3862, 0.4685, 0.2351], ["O", "2i", 0.1296, 0.8002, 0.7879], ["O", "2i", 0.1662, 0.3134, 0.8935], ["O", "2i", 0.4773, 0.7436, 0.4714]], "relaxed_in": "r²SCAN", "starting_structure": "a guess, made by putting other elements into another crystal's structure, and relaxing or resizing it with learned potentials"}, "ground_state": {"method": "r²SCAN", "program": "our DFT code", "energy_above_hull_meV_per_atom": 0, "magnetic_order": "none"}, "run_times": {"this_property": ["Our DFT code, r²SCAN single point with Bader charges (10 atoms, 330 k-points): 12 s on 16 vCPUs (AMD EPYC)."]}}